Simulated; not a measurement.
{"formula": "Gd3Rh2Ag", "space_group": "P4/mmm", "property": "plasma frequency and Fermi velocity", "method": {"name": "r²SCAN", "program": "The DFT code and BoltzTraP2 26.3.1", "known_error": "In our tests on 28 metals, its plasma frequencies missed the measured ones by 13% in the median and were mostly too high, most of all in the magnets Fe and FeSn, at 1.7 and 2.6 times the measured."}, "notes": ["BoltzTraP2 interpolated the bands from 1012 irreducible k-points. The sums over the Fermi surface are at 300 K, without spin–orbit coupling. The plasma frequency is Drude's, unscreened. All electrons are taken to have one mean free path λ, which isn't calculated. Correlations that make electrons heavier are left out.", "These are the figures of the magnetic order that is given, and can change much with that order.", "The remaining notes are on the crystal's structure and ground state.", "r²SCAN can choose the wrong magnetic order in a metal."], "caution": "The crystal's structure or ground state is in some doubt; see the notes after the results.", "values": {"plasma_frequency_eV": 4.6, "rms_fermi_velocity_1e5_m_per_s": 5.44, "resistivity_times_mean_free_path_1e-16_ohm_m2": 13.5, "lowest_plasma_frequency_eV": 4.06, "highest_plasma_frequency_eV": 4.86, "resistivity_times_mean_free_path_along_best_axis_1e-16_ohm_m2": 11.9, "resistivity_times_mean_free_path_along_worst_axis_1e-16_ohm_m2": 18.5, "spin_polarisation_of_current_percent": -6}, "structure": {"cell": {"a": 3.468, "c": 10.871}, "sites": [["Gd", "1a", 0, 0, 0], ["Gd", "2g", 0, 0, 0.3139], ["Rh", "2h", 0.5, 0.5, 0.1615], ["Ag", "1d", 0.5, 0.5, 0.5]], "relaxed_in": "r²SCAN", "starting_structure": "a guess, made by putting other elements into another crystal's structure, and relaxing or resizing it with learned potentials"}, "ground_state": {"method": "r²SCAN", "program": "dft", "energy_above_hull_meV_per_atom": 0, "magnetic_order": "ferromagnetic", "kind_of_order_is_decided_in_this_method": false}, "notes_on_the_results": {"notes": ["The plasma frequency is 4.86 eV in the ab plane and 4.06 along c, with a root mean square of 4.60.", "The resistivity times λ is 11.9 × 10⁻¹⁶ Ω m² in the ab plane and 18.5 along c, with a harmonic mean of 13.5.", "The mean plasma frequency is 3.15 eV for the majority spin and 3.36 eV for the minority spin, which add in squares. In these sums the two spins have 0.33 and 0.26 states per eV and atom, with root-mean-square velocities of 4.99 and 5.96 × 10⁵ m/s. With one relaxation time, the current's spin polarisation is 6%, in favour of the minority spin.", "The remaining notes are on the crystal's structure and ground state.", "The magnetic order is undecided, since the lowest states are too close to rank with confidence."]}, "run_times": {"this_property": ["r²SCAN single point with band energies, 9 runs (6 atoms, 800 k-points, spin-polarised): from 18 s (bands at 162 k-points) to 53 s (bands at 371 k-points) on 16 vCPUs (Intel Xeon), summing to 4.5 min.", "BoltzTraP2, band interpolation and Boltzmann transport, 4 runs (6 atoms): from 11 s (12 bands, 72 irreducible k-points) to 19 s (13 bands, 1,012 irreducible k-points) on 4 vCPUs (AMD EPYC), summing to 55 s.", "Together these used 76 vCPU-minutes."]}}